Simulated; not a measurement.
{"film": "amorphous In–Zn oxide (In:Zn = 1:3)", "defect": "one F in place of an O", "series": "F atoms in place of O in amorphous In–Zn oxide (In:Zn = 1:3), from site to site", "method": "Plane-wave PAW DFT in our DFT code, at the one k-point (¼, ¼, ¼) and at the film's own fixed lattice. r²SCAN found the structures, with the middle of a smooth cutoff at 330 eV in the searches and then at 540 eV. HSE06, DD-PBE0 and HISS are single points at those structures, at 510 eV. DD-PBE0 has 1/ε∞ = 0.252 of exact exchange, by the film's calculated ε∞, and HISS is a double range-separated hybrid. An even number of electrons was relaxed without spin, and then tested for a lower magnetic state in r²SCAN, but not in the hybrids. \"HSE06, relaxed\" is no single point, but has each structure converged again in HSE06. At each charge DFT relaxed starting structures about the site. Where a first round of those gave a form of the wanted sort, with an even number of electrons, a learned potential proposed more. The lowest form of that sort was taken, which needn't be the lowest in the cell. Where hops were searched, it then settled, step by step, into any lower minimum that it reaches with its charge kept, either over less than 0.2 eV or, if that minimum is no hop away, by a way no higher than its lowest hop. The film wasn't annealed about it. At +1 it's the ion F⁻ at the chosen O's site, or within 2.5 Å of it. At −1, r²SCAN searched for a form that traps two further electrons on metals, of which one lies within 4.2 Å of that site or of the ion. Where there is none, or the level (+1/−1) lies over the conduction edge, it's a shallow donor as far as this search shows, and any such trap is at most metastable. Its starts had the ion at or beside its site, so that form and level are for an ion that has had no time to diffuse away. Parting into a neutral vacancy and a distant ion is often lower, and is estimated apart, where both were calculated. That adds the vacancy's formation energy to that of the added ion that is its cell's lowest in r²SCAN, with no interaction or barrier. Charge 0 wasn't searched, since all three traps of one electron that we tested gave it to the band in a larger cell. A hop moves the defect by over 1.5 Å, or changes which anions are bonded to each other. It keeps its charge all the way, and in r²SCAN has a barrier back of at least 0.15 eV. Ways on which the charge leaves for a band weren't aimed at, and don't count. A move of under 2.5 Å counts only if the ion both loses a metal and gains one. Changing places with an O was hardly searched. A hop may only cross the void that it's in, and leaving that can take several times as much, so the lowest doesn't show how mobile it is. Its hops were aimed at places between the film's atoms. Most leave its own site vacant, though an O may move in. Those by way of a second vacancy, which may be far lower, weren't searched. A hop's barrier is r²SCAN's highest saddle over the start, with no zero-point energy or correction for images. Where it has several, those within 0.1 eV of that one were tested too, and some lower ones, as where its prefactor is large. Its rate adds the waiting time over any of them that lengthens the wait by a quarter or more in some method. An untested one may still be the slowest. A rate is along that one way, and counts no time in any minimum but the start. A hop's end may fall further. A single hop may be undone, so these aren't the activation energies of diffusion. Climbing-image nudged elastic bands (NEBs) ran towards the likeliest neighbouring minima. A saddle was sought at each hump, and any that converged was relaxed down both sides, until saddles, or NEBs with no hump, joined the two ends, or a few rounds had run. The lowest hops found are given, with each sort of end in turn. Rates are from harmonic transition-state theory with quantum modes and no thermal expansion, times Skodje and Truhlar's tunnelling factor for a parabolic barrier. A prefactor is one saddle's rate divided by exp(−barrier/kT), so it includes the zero-point energy, which the barrier leaves out. Every method's rate has r²SCAN's prefactor, in which any other mode within 15 cm⁻¹ of zero counts as 15. The modes are the whole cell's, at the lower cutoff. Structures and charges are r²SCAN's. A way that was still unjoined after a few rounds of NEBs was dropped, unless those put it under every joined hop, in which case more were run. In, Ga and Zn count as bonded to O, F or N within 2.65, 2.35 and 2.5 Å, and to Cl within 0.35 more. Two anions are bonded within 2.1 Å, or 2.3 with Cl. A metal's count of O leaves out an added O₂. Its bond to O is broken or made if it passes that length by 0.15 Å on both sides.", "film's_making": "The film is modelled by 7 cubic, periodic and stoichiometric cells of 153 atoms, with no surface and no hydrogen of their own. A learned potential cooled each from a melt, at 30 K/ps from 1,900 to 700 K, at no pressure. Most compositions were cooled more slowly, but those like this one then tend to crystallise. 3 more of this film's cells were dropped for beginning to crystallise. r²SCAN relaxed the cells to zero pressure, though a cube keeps a shear stress of about 1 GPa, and aged them: it put a vacancy (neutral, and +2) or a proton at each O, or a hydride beside each metal atom, relaxed, undid that and relaxed again, and kept any form that was over 0.04 eV lower with no O–O or metal–metal bond. A wider search can still find lower ones. A sputtered or ALD film isn't made so, and its structure may differ.", "known_errors": "At 14 sites of seven such defects in two compositions, r²SCAN's search was repeated with about twice the starts and paths. Two, of F and Cl in an O's place, found lower starts and hadn't ended. Of the others' 14 lowest barriers, eight stayed within 0.05 eV, and six fell, by 3 to 23%, so a lower hop is often missed. Converged again in cells four times as large, in r²SCAN at the lower cutoff, 13 barriers moved by 0.06 eV (root mean square; 4% of their mean), and one of them by about 20%. Another, which moves 26 atoms, didn't converge there. At the same structures, 94 r²SCAN barriers, none of them O₂'s, differed in VASP by 0.05 eV (root mean square; 4% of their mean), and the oxide ion's by 9%. Against the RPA at the same structures, 131 barriers of F, Cl, N₂ and the oxide ion differed by 8% in r²SCAN, 4% in HSE06, 5% in DD-PBE0 and 14% in HISS (root mean squares, over their mean of 1.3 eV). These defects' prefactors weren't tested, and nor was the harmonic approximation.", "lab_check": "We know of no measured barrier or rate that is surely this defect's, so these values are unchecked.", "cell": {"atoms": "In18 Zn54 O81", "side_Å": 12.42, "film's_density_g/cm³": 6.03}, "site": "cell 7, site 129 (InZn3), an O that was chosen at random, apart from its cell's others", "charges": [{"charge": "+1", "start": {"it_is": "a fluoride ion", "its_anions": [{"atom": "F", "its_metals_(and_how_many_O_each_has)": "Zn at 2.10 Å (4 O), Zn at 2.14 Å (4 O), Zn at 2.25 Å (3 O), In at 2.34 Å (5 O)", "Bader_charge_e": -0.81}]}, "search": "18 relaxations at neighbouring places, 20 NEBs and 18 saddles, some of which may be the same", "hops": [{"hop": "F moves to another place", "its_move_Å": 4.27, "its_metals": {"kept": "none", "lost": "InZn3", "gained": "In2Zn"}, "from_its_site_at_the_start_and_the_end_Å": [0.1, 4.3], "an_O_ends_within_1_Å_of_where_it_was": false, "saddles_on_the_way": 1, "film's_change": {"furthest_move": "F by 4.27 Å", "move_over_0.5_Å": "1 F and 2 O", "bonds_broken": "1 In–O and 2 Zn–O", "bonds_made": "3 Zn–O"}, "saddle": {"its_unstable_mode_moves_most": "F", "its_anions": [{"atom": "F", "its_metals_(and_how_many_O_each_has)": "In at 2.02 Å (5 O), In at 2.09 Å (4 O), Zn at 2.22 Å (4 O)", "Bader_charge_e": -0.79}], "atoms_within_3.5_Å_of_the_moving_F_xyz": "F 0.00 0.00 0.00; In 0.10 2.00 -0.29; In 1.29 -1.61 0.27; Zn -2.09 -0.77 0.03; O -0.64 -2.10 0.99; O -2.10 1.17 -0.32; O 1.35 -1.38 -1.80; O 2.56 -0.16 1.11; O -0.38 1.60 -2.45; O 2.19 1.81 -0.79; O -1.22 0.71 2.59; Zn 0.71 0.08 -3.01; Zn -1.20 -1.28 2.71; O 0.79 2.76 1.62; Zn 1.81 -0.62 2.81", "imaginary_wavenumber_cm⁻¹": 74}, "end": {"it_is": "a fluoride ion", "its_anions": [{"atom": "F", "its_metals_(and_how_many_O_each_has)": "In at 2.08 Å (5 O), In at 2.15 Å (4 O), Zn at 2.33 Å (4 O)", "Bader_charge_e": -0.79}]}, "end_over_the_start_eV": {"r²SCAN": 1.81, "HSE06": 1.92, "DD-PBE0": 1.92, "HISS": 2.04, "HSE06, relaxed": 1.91}, "barrier_eV": {"r²SCAN": 2.14, "HSE06": 2.29, "DD-PBE0": 2.29, "HISS": 2.47, "HSE06, relaxed": 2.28}, "barrier's_range_across_methods": {"eV": 0.32, "percent_of_their_mean": 14}, "zero-point_change_eV": -0.06, "rates": {"100 °C": {"prefactor_THz": 240.0, "log10_of_the_rate_per_second": {"r²SCAN": -14.6, "HSE06": -16.6, "DD-PBE0": -16.6, "HISS": -18.9, "HSE06, relaxed": -16.5}, "range_in_decades": 4.4}, "250 °C": {"prefactor_THz": 210.0, "log10_of_the_rate_per_second": {"r²SCAN": -6.3, "HSE06": -7.8, "DD-PBE0": -7.8, "HISS": -9.4, "HSE06, relaxed": -7.7}, "range_in_decades": 3.1}, "400 °C": {"prefactor_THz": 200.0, "log10_of_the_rate_per_second": {"r²SCAN": -1.7, "HSE06": -2.9, "DD-PBE0": -2.9, "HISS": -4.2, "HSE06, relaxed": -2.8}, "range_in_decades": 2.4}}}], "barriers_of_the_other_hops_that_were_found,_in_r²SCAN_at_the_lower_cutoff_eV": [2.46, 2.5, 3.15, 3.24], "notes": ["r²SCAN's search also met a minimum 0.22 eV under the start, with the defect 3.3 Å away and 7 of the atoms moved by over 0.5 Å."]}], "note_on_the_runs": "A run of rough relaxations has up to four, with the time of all and the steps of the longest.", "run_times": ["rough r²SCAN relaxations of a search, in our DFT code, 5 runs (153 atoms): 233 to 2,145 s each on 4 vCPUs (AMD EPYC, Intel Xeon).", "rough r²SCAN bands, with their saddles and descents, in our DFT code, 20 runs (153 atoms): 148 to 4,251 s each on 4 vCPUs (AMD EPYC, Intel Xeon).", "r²SCAN saddle search and single point, in our DFT code (153 atoms): 257 s on 8 vCPUs (Intel Xeon).", "single points in HSE06, DD-PBE0, HISS, with the search for lower states, in our DFT code, 2 runs (153 atoms): 40 to 61 s each on one H100.", "HSE06 saddle search and single point, in our DFT code (153 atoms): 27 s on one H100.", "r²SCAN relaxation and single point, in our DFT code (153 atoms): 470 s on 8 vCPUs (Intel Xeon).", "HSE06 relaxation and single point, in our DFT code (153 atoms): 29 s on one H100.", "the whole cell's rough r²SCAN force constants, by finite differences, in our DFT code, 2 runs (153 atoms): 150 s each on one H100."]}